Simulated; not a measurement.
{"property": "nucleation of a metal on a surface: a small cluster, flat against heaped", "metal": "W", "atoms": 3, "substrate": "bare Si(100), with buckled dimers (p(2×2))", "series": ["W clusters on bare Si(100), with buckled dimers (p(2×2)), by the number of atoms", "Clusters of 3 atoms on bare Si(100), with buckled dimers (p(2×2)), by the metal", "Clusters of 3 W atoms, by the substrate"], "slab": "The slab was cut from the bulk crystal, with 7 atomic layers and an H-capped back. The lowest 2 layers and their H are held. Its cell has 72 atoms. The p(2×2) buckling stands in for the real face's closely related c(4×2).", "method": "Plane-wave PAW DFT, with a dipole correction, a 2×2 k-mesh shifted off Γ and 0.03 eV of Gaussian smearing, from which the energies are extrapolated to none. r²SCAN+rVV10 (cutoff 510 eV) chose the structures. PBEsol (510 eV) and rev-vdW-DF2 (510 eV) relaxed those again wherever they give a value, with no wider search. All are on r²SCAN+rVV10's lattice. In the DFT code each final energy had a search for lower electronic states with collinear spins, which doesn't try every magnetic order. There is no spin–orbit, zero-point or thermal term, and no vibrations were calculated. The free atom is in each method's lowest state, which needn't be the real atom's.", "search": "The learned potentials PET-MAD-S v1.6.0 and PET-OMat-S v1.0.0 (with D3) and a third one relaxed 434 random, grown and altered starts, some of them as deep as the lone adatom, and any that split or came within 4.3 Å of its periodic image was dropped. r²SCAN+rVV10 at 450 eV on a 1×1 k-mesh shifted off Γ began to relax 31 of their low structures, and went on with 9, of which 3 had the full settings. A potential also chose some of the relaxations' steps, but every structure here ends on DFT's own forces (at most 0.06 eV/Å, or 0.08 in the other relaxed methods). The lone adatom was relaxed from a structure that another search had found.", "definitions": "A cluster is heaped if an atom sits on top of others, or stands over 1.2 Å above one and clearly further from the slab, so an upright one counts. Any other is called flat, and can be tilted, puckered or even three-dimensional. Either may be a saddle. One under which a bond of the slab has parted counts apart, as reacted. Reactions, alloying and defects weren't searched for. But for their difference, the energies are of the lower of flat and heaped, and a positive binding is a gain.", "known_errors": "This method missed our own marks against measurements. In r²SCAN+rVV10, dimers' binding on metals had a median error of 47% (0.09 eV; always guessing the measured median gives 34%), too strong in 6 of 14, with the right sign in 10 of 11 changes over 0.1 eV. Lone atoms' binding, nearly all on metals, had a median error of 26% (0.53 eV; always guessing the measured median gives 15%), too strong in 21 of 26, with the right sign in 48 of 62 changes over 0.1 eV. Whether the flat cluster of six is the lower gave the observed wetting in 50 of 59 pairs, and wrongly said 'wets' in 9 and 'does not wet' in 0, while guessing that metals alone are wetted gets 50. No nitride, silica or passivated face was among these. A search of twice the effort from another seed, on 25 random pairs of this sort, ended over 0.1 eV lower for 8 of 129 structures and as much higher for 1 (by at most 1.2 eV, or 11% of that one's binding against free atoms). It found 6 forms that the first hadn't, and missed 3. With a denser mesh (and a metal one layer thicker) or a wider sheet, the binding per atom of 12 clusters of four against free atoms moved by at most 0.09 eV (2%). Heaped less flat moved by at most 0.11 eV (10% of its mean size), but for one case whose new search missed the lowest heap, by 2.0 eV.", "doubts": ["Some of these results are doubtful; see the notes after them."], "note": "Its flat form's atoms differ in height by 1.8 Å, so that form isn't a level layer.", "energies_eV": {"heaped less flat, for the whole cluster (positive if flat is lower)": {"r²SCAN+rVV10": -0.03}, "binding per atom, against lone adatoms": {"r²SCAN+rVV10": 0.27, "PBEsol": 0.2}, "binding of the last atom, against a lone adatom": {"r²SCAN+rVV10": 0.48, "PBEsol": 0.82}, "energy per atom over the bulk metal": {"r²SCAN+rVV10": 2.23, "PBEsol": 2.04, "rev-vdW-DF2": 2.08}, "binding per atom, against free atoms": {"r²SCAN+rVV10": 6.12, "PBEsol": 7.1, "rev-vdW-DF2": 6.65}}, "agreement_on_the_sign": {"binding per atom, against lone adatoms": "all 2 methods agree"}, "changes_of_form": ["In PBEsol the flat cluster reacted with the surface.", "In rev-vdW-DF2 the flat cluster reacted with the surface."], "reacted_over_the_lowest_intact_in_r²SCAN+rVV10_eV": -0.54, "structures_in_r²SCAN+rVV10": {"surface_cell_ang": [[10.87, 0.0], [0.0, 10.87]], "flat": {"shape": "planar", "raised_atoms": 0, "distances_between_neighbours_ang": [2.46, 2.55, 2.55], "each_atom's_nearest_in_the_slab_ang": ["Si 2.53, Si 2.63, Si 2.63, Si 2.80, Si 2.80", "Si 2.47, Si 2.53, Si 2.53", "Si 2.47, Si 2.53, Si 2.53"], "heights_over_the_clean_slab's_highest_atom_but_H_ang": [-1.06, 0.69, 0.69], "largest_move_of_a_slab_atom_but_H_ang": 0.83, "bader_charge_e": 0.88, "atoms'_Hirshfeld_moments_muB": [-0.5, 1.0, 1.0], "moment_of_the_cell_muB": 0.0, "highest_filled_and_lowest_empty_level_on_the_mesh_from_the_vacuum_eV": [-4.96, -4.45], "binding_within_the_cluster_lifted_off_and_frozen_eV": 6.78, "binding_of_that_frozen_cluster_to_the_slab_eV": 11.55, "distance_to_its_periodic_image_ang": 9.2, "atoms_from_its_middle_ang": ["W -0.65 -0.65 -1.17", "W 1.19 -0.55 0.58", "W -0.55 1.19 0.58"], "nearest_slab_atoms_ang": ["Si -2.82 0.93 -0.36", "Si 0.93 -2.82 -0.36", "Si 0.44 0.44 -3.17", "Si 1.89 -0.92 -1.82", "Si -0.92 1.89 -1.82", "Si 3.49 0.06 -0.29", "Si 0.06 3.49 -0.29", "Si -2.36 -2.36 -2.81", "Si -3.77 -0.88 -1.57", "Si -0.88 -3.78 -1.57", "Si -1.01 -1.01 -4.31"]}, "heaped": {"shape": "planar", "raised_atoms": 1, "distances_between_neighbours_ang": [2.32, 2.4, 2.97], "each_atom's_nearest_in_the_slab_ang": ["Si 2.49, Si 2.57, Si 2.70, Si 2.70, Si 2.74, Si 2.78", "Si 2.55, Si 2.55, Si 2.59, Si 2.63, Si 2.65", "Si 2.62, Si 2.62"], "heights_over_the_clean_slab's_highest_atom_but_H_ang": [-1.36, -0.34, 0.85], "largest_move_of_a_slab_atom_but_H_ang": 0.92, "bader_charge_e": 1.01, "atoms'_Hirshfeld_moments_muB": [-0.1, -0.1, 0.0], "moment_of_the_cell_muB": 0.0, "highest_filled_and_lowest_empty_level_on_the_mesh_from_the_vacuum_eV": [-4.73, -4.32], "binding_within_the_cluster_lifted_off_and_frozen_eV": 7.0, "binding_of_that_frozen_cluster_to_the_slab_eV": 11.37, "distance_to_its_periodic_image_ang": 9.1, "atoms_from_its_middle_ang": ["W 0.84 0.81 -1.07", "W -1.16 -1.14 -0.06", "W 0.31 0.33 1.13"], "nearest_slab_atoms_ang": ["Si -0.60 -0.61 -2.53", "Si -0.21 -3.50 0.11", "Si -3.50 -0.15 0.12", "Si 2.35 2.30 -2.52", "Si -0.82 2.54 0.31", "Si 2.52 -0.80 0.29", "Si -1.88 1.10 -1.23", "Si 1.09 -1.88 -1.25", "Si 0.91 0.91 -3.90", "Si 0.78 3.65 -1.14", "Si 3.72 0.83 -1.10"]}, "reacted": {"shape": "planar", "distances_between_neighbours_ang": [2.38, 2.38, 3.07], "each_atom's_nearest_in_the_slab_ang": ["Si 2.42, Si 2.44, Si 2.59, Si 2.59, Si 2.62, Si 2.64", "Si 2.55, Si 2.57", "Si 2.42, Si 2.44, Si 2.59, Si 2.59, Si 2.62, Si 2.64"], "heights_over_the_clean_slab's_highest_atom_but_H_ang": [-0.29, 1.53, -0.29], "slab_bonds_parted": {"Si–Si": 1}, "largest_move_of_a_slab_atom_but_H_ang": 1.38, "atoms'_Hirshfeld_moments_muB": [0.0, 0.0, 0.0], "moment_of_the_cell_muB": 0.0, "highest_filled_and_lowest_empty_level_on_the_mesh_from_the_vacuum_eV": [-4.49, -3.84], "distance_to_its_periodic_image_ang": 9.0, "atoms_from_its_middle_ang": ["W -1.08 -1.09 -0.61", "W 0.00 0.00 1.21", "W 1.09 1.08 -0.61"], "nearest_slab_atoms_ang": ["Si 2.86 0.08 -1.92", "Si -0.07 -2.86 -1.92", "Si 0.03 2.89 -1.86", "Si -2.89 -0.03 -1.86", "Si -1.48 1.48 -0.25", "Si 1.46 -1.46 -0.29", "Si -1.83 -3.55 -0.35", "Si 3.55 1.83 -0.34", "Si -3.61 -1.77 -0.27", "Si 1.77 3.61 -0.27", "Si 1.28 1.34 -3.25", "Si -1.34 -1.28 -3.25"]}}, "lone_adatom": {"binding_against_the_free_atom_eV": {"r²SCAN+rVV10": 5.86, "PBEsol": 6.91}, "in_r²SCAN+rVV10": {"each_atom's_nearest_in_the_slab_ang": ["Si 2.35, Si 2.35, Si 2.42, Si 2.42, Si 2.46, Si 2.46"], "heights_over_the_clean_slab's_highest_atom_but_H_ang": [-0.3], "largest_move_of_a_slab_atom_but_H_ang": 0.56, "bader_charge_e": 0.0, "atoms'_Hirshfeld_moments_muB": [0.0], "moment_of_the_cell_muB": 0.0, "highest_filled_and_lowest_empty_level_on_the_mesh_from_the_vacuum_eV": [-4.94, -4.49]}}, "free_atom's_unpaired_electrons": {"r²SCAN+rVV10": 6.0, "PBEsol": 6.0, "rev-vdW-DF2": 6.0, "HSE06+D3(BJ)": 6.0}, "bulk_metal_cohesive_energy_eV": {"r²SCAN+rVV10": 8.35, "PBEsol": 9.14, "rev-vdW-DF2": 8.73}, "clean_slab_in_r²SCAN+rVV10": {"band_edges_from_the_vacuum_on_a_2x2_mesh_through_Gamma_eV": [-5.36, -4.98]}, "other_runs": "Those of the lone adatom, the clean slab and the other references are in this pair's record of two atoms, and each smaller cluster's in its own.", "notes_on_the_results": {"doubts": ["Under the flat cluster of 2, a slab atom over 4.5 Å away moved by 0.8 Å, so its energy may include a change of the surface itself.", "Under the heaped cluster of 2, a slab atom over 4.5 Å away moved by 0.5 Å, so its energy may include a change of the surface itself.", "An atom of the heaped cluster of 2 lies 1.3 Å below the slab's highest atom but H, and so in the surface or a hollow of it.", "An atom of the flat cluster lies 1.1 Å below the slab's highest atom but H, and so in the surface or a hollow of it.", "Under the heaped cluster, a slab atom over 4.5 Å away moved by 0.8 Å, so its energy may include a change of the surface itself.", "An atom of the heaped cluster lies 1.4 Å below the slab's highest atom but H, and so in the surface or a hollow of it.", "The lone adatom is only metastable. A separate search found one that stretches or opens a bond of the surface, and is more strongly bound by 1.58 eV in r²SCAN+rVV10 (21% of its binding).", "With 2 and 3 W a reacted structure lies lower in r²SCAN+rVV10, so the intact ones that the energies use are only metastable.", "The program questioned the state or energy of the lone adatom in HSE06+D3(BJ) (dispersion_reference_change), the heaped cluster of 2 in HSE06+D3(BJ) (dispersion_reference_change) and the clean slab in HSE06+D3(BJ) (dispersion_reference_change)."]}, "run_times": ["relaxations with a learned potential, and not DFT, 4 runs (75 atoms): 1 to 9 s each on one shared H100.", "search for a cluster's structures on the learned potential PET-MAD-S v1.6.0 (75 atoms): 448 s on 8 vCPUs (AMD EPYC).", "search for a cluster's structures on the learned potential PET-OMat-S v1.0.0 (75 atoms): 440 s on 8 vCPUs (AMD EPYC).", "r²SCAN+rVV10 points of a first look at a cluster, in the DFT code, 8 runs (75 atoms): 181 to 506 s each on 8 vCPUs (AMD EPYC).", "r²SCAN+rVV10 points of a first look at a cluster (first steps chosen on PET-MAD-S v1.6.0, corrected to them), in the DFT code, 10 runs (75 atoms): 162 to 743 s each on 8 vCPUs (AMD EPYC, Intel Xeon).", "r²SCAN+rVV10 points of a first look at a cluster (first steps chosen on PET-OMat-S v1.0.0, corrected to them), in the DFT code, 8 runs (75 atoms): 168 to 516 s each on 8 vCPUs (AMD EPYC, Intel Xeon).", "r²SCAN+rVV10 points that relax a cluster (first steps chosen on PET-MAD-S v1.6.0, corrected to them), in the DFT code, 5 runs (75 atoms): 62 to 596 s each on 8 vCPUs (AMD EPYC, Intel Xeon).", "r²SCAN+rVV10 points that relax a cluster, in the DFT code, 2 runs (75 atoms): 189 to 226 s each on 8 vCPUs (AMD EPYC).", "r²SCAN+rVV10 points that relax a cluster (first steps chosen on PET-OMat-S v1.0.0, corrected to them), in the DFT code, 2 runs (75 atoms): 160 to 165 s each on 8 vCPUs (AMD EPYC, Intel Xeon).", "r²SCAN+rVV10 points that relax a cluster, with the search for lower states (first steps chosen on PET-MAD-S v1.6.0, corrected to them), in the DFT code, 3 runs (75 atoms): 342 to 428 s each on 16 vCPUs (AMD EPYC, Intel Xeon).", "search for a cluster's structures at the lone adatom's depth, on the learned potential PET-MAD-S v1.6.0, 2 runs (75 atoms): 86 to 110 s each on 16 vCPUs (AMD EPYC, Intel Xeon).", "search for a cluster's structures at the lone adatom's depth, on the learned potential PET-OMat-S v1.0.0, 2 runs (75 atoms): 68 to 77 s each on 16 vCPUs (AMD EPYC, Intel Xeon).", "r²SCAN+rVV10 points of a first look at a cluster (first steps chosen on PET-MAD-S v1.6.0, corrected to them), in the DFT code, 2 runs (75 atoms): 23 to 47 s each on one H100.", "r²SCAN+rVV10 points of a first look at a cluster (first steps chosen on PET-OMat-S v1.0.0, corrected to them), in the DFT code, 3 runs (75 atoms): 23 to 28 s each on one H100.", "PBEsol points that relax a cluster, with the search for lower states (first steps chosen on PET-MAD-S v1.6.0, corrected to them), in the DFT code, 2 runs (75 atoms): 176 to 298 s each on 16 vCPUs (AMD EPYC).", "rev-vdW-DF2 points that relax a cluster, with the search for lower states (first steps chosen on PET-MAD-S v1.6.0, corrected to them), in the DFT code, 2 runs (75 atoms): 238 to 489 s each on 16 vCPUs (AMD EPYC).", "r²SCAN+rVV10 single points of a cluster lifted off its slab, with the search for lower states, in the DFT code, 2 runs (3 atoms): 155 to 385 s each on 8 vCPUs (AMD EPYC)."]}